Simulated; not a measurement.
{"series": "Core-level shifts of the host's atoms around a guest on a site of O next to a vacancy of O in litharge-type SnO", "what_changes": "the guest and the charge, and with them at times the shape or the kind of site", "about": "These values are gathered from the members' own records, and the series may have further members that aren't given here. A pair of members is compared in the methods that have both. The methods disagree on it if two put it in opposite orders, each by more than any stated margin, and it's otherwise too close to tell if one is within that margin. Signs are counted likewise. A percentage is null where the mean size is within the margin. Agreement between methods doesn't show that they're right.", "quantities": [{"quantity": "the Sn 3d shift of the defect's own Sn, or else of the one whose bonds it changes most, or if our count of bonds finds none, of the one within 5.5 Å that has the largest initial-state shift, against its own site in the perfect crystal (or, if it's on none, the mean of the sites), in eV", "methods_and_checks": ["Each is a ΔSCF shift in VASP, with a whole core hole, on r²SCAN's structure in a cell of 120 sites, and is positive for a higher binding energy. A small v is a vacancy. This method missed its lab check: r²SCAN's shifts of hosts' atoms were a mean 56% off those measured for the same bonds at surfaces, at interfaces and in films, mostly too large at charged defects and too small at neutral ones, and its shifts of guests were 89% off. That of Si–H in silicon had the wrong sign, and no metal's line was checked."], "members": [{"member": "F_O–v_O(+1)", "note": "The Sn is on or near a site of its own, 2.2 Å from the nearest part of the defect, and has 2 O at 2.16 to 2.24 Å and 1 F at 2.43 Å. With the hole the far atoms feel only part of the charge that they do of a hole in the perfect crystal (65% in PBEsol). So some charge may have fallen towards that hole, or another final state may lie close by, and this shift is less sure.", "r²SCAN": -0.18, "HSE06": -0.2, "PBEsol": -0.12}, {"member": "N_O–v_O(+1)", "note": "The Sn is on or near a site of its own, 2.2 Å from the nearest part of the defect, and has 1 N at 2.15 Å and 2 O at 2.15 to 2.21 Å. With the hole the lowest empty level lies only 0.19 eV in PBEsol above the highest filled one, at this k-point. So some charge may have fallen towards that hole, or another final state may lie close by, and this shift is less sure.", "r²SCAN": -0.09, "HSE06": -0.06, "PBEsol": -0.06}, {"member": "N_O–v_O(-1)", "note": "The Sn is on or near a site of its own, 2.2 Å from the nearest part of the defect, and has 1 N at 2.15 Å and 2 O at 2.27 to 2.32 Å.", "r²SCAN": -0.83, "HSE06": -0.83, "PBEsol": -0.75}], "agreement": {"margin": 0.1, "all methods": {"on_each_member's_sign": {"agree": 2, "disagree": 0, "too_close_to_tell": 1}, "on_each_pair's_order": {"agree": 2, "disagree": 0, "too_close_to_tell": 1}}, "HSE06 against r²SCAN": {"on_each_member's_sign": {"agree": 2, "disagree": 0, "too_close_to_tell": 1}, "on_each_pair's_order": {"agree": 2, "disagree": 0, "too_close_to_tell": 1}, "mean_difference": 0.00333, "mean_absolute_difference_as_percent_of_the_mean_size": 4.5, "mean_absolute_difference_in_changes_between_members_as_percent_of_their_mean_size": 6.8}, "PBEsol against r²SCAN": {"on_each_member's_sign": {"agree": 2, "disagree": 0, "too_close_to_tell": 1}, "on_each_pair's_order": {"agree": 2, "disagree": 0, "too_close_to_tell": 1}, "mean_difference": 0.0567, "mean_absolute_difference_as_percent_of_the_mean_size": 15.5, "mean_absolute_difference_in_changes_between_members_as_percent_of_their_mean_size": 6.8}}}, {"quantity": "the O 1s shift of any O that is bonded to H, or else of the defect's own O, or else of the one whose bonds it changes most, or if our count of bonds finds none, of the one within 5.5 Å that has the largest initial-state shift, against its own site in the perfect crystal (or, if it's on none, the mean of the sites), in eV", "methods_and_checks": ["Each is a ΔSCF shift in VASP, with a whole core hole, on r²SCAN's structure in a cell of 120 sites, and is positive for a higher binding energy. A small v is a vacancy. This method missed its lab check: r²SCAN's shifts of hosts' atoms were a mean 56% off those measured for the same bonds at surfaces, at interfaces and in films, mostly too large at charged defects and too small at neutral ones, and its shifts of guests were 89% off. That of Si–H in silicon had the wrong sign, and no metal's line was checked."], "members": [{"member": "F_O–v_O(+1)", "note": "The O is on or near a site of its own, 2.7 Å from the nearest part of the defect, and has 4 Sn at 2.15 to 2.26 Å. It was chosen for its initial-state shift.", "r²SCAN": 0.29, "HSE06": 0.29, "PBEsol": 0.3}, {"member": "N_O–v_O(+1)", "note": "The O is on or near a site of its own, 2.4 Å from the nearest part of the defect, and has 4 Sn at 2.15 to 2.42 Å.", "r²SCAN": 0.19, "HSE06": 0.19, "PBEsol": 0.18}, {"member": "N_O–v_O(-1)", "note": "The O is on or near a site of its own, 2.8 Å from the nearest part of the defect, and has 4 Sn at 2.17 to 2.32 Å and 1 N at 2.78 Å. It was chosen for its initial-state shift.", "r²SCAN": -0.32, "HSE06": -0.32, "PBEsol": -0.3}], "agreement": {"margin": 0.1, "all methods": {"on_each_member's_sign": {"agree": 3, "disagree": 0}, "on_each_pair's_order": {"agree": 2, "disagree": 0, "too_close_to_tell": 1}}, "HSE06 against r²SCAN": {"on_each_member's_sign": {"agree": 3, "disagree": 0}, "on_each_pair's_order": {"agree": 2, "disagree": 0, "too_close_to_tell": 1}, "mean_difference": 0.0, "mean_absolute_difference_as_percent_of_the_mean_size": 0.0, "mean_absolute_difference_in_changes_between_members_as_percent_of_their_mean_size": 0.0}, "PBEsol against r²SCAN": {"on_each_member's_sign": {"agree": 3, "disagree": 0}, "on_each_pair's_order": {"agree": 2, "disagree": 0, "too_close_to_tell": 1}, "mean_difference": 0.00667, "mean_absolute_difference_as_percent_of_the_mean_size": 5.0, "mean_absolute_difference_in_changes_between_members_as_percent_of_their_mean_size": 4.9}}}]}